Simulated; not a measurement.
{"series": "O replaced by 2 F, on a rearranged form of fluorinated wurtzite ZnO(10-10), with F", "what_changes": "the coverage", "about": "These values are gathered from the members' own records, and the series may have further members that aren't given here. A pair of members is compared in the methods that have both. The methods disagree on it if two put it in opposite orders, each by more than any stated margin, and it's otherwise too close to tell if one is within that margin. Signs are counted likewise. A percentage is null where the mean size is within the margin. Agreement between methods doesn't show that they're right.", "quantities": [{"quantity": "the mean energy of O(surface) + 2 HF(g) → 2 F(surface) + H₂O(g), in eV", "methods_and_checks": ["r²SCAN+rVV10, on the lowest structures that a search on learned potentials and DFT's relaxations found. A mean or a change counts from the starting surface. RPBE, rev-vdW-DF2 and HSE06 are single points on the r²SCAN+rVV10 structures and lattice, and of those only rev-vdW-DF2 has dispersion. The cell keeps the untreated lattice, so a modified layer can be strained. Energies have no zero-point, thermal or spin–orbit terms, and none is a barrier. These values haven't been checked against measurements. The starting surface is a rearranged form, which a search with nothing added found below the surface as it was first made."], "members": [{"member": "0.7 per nm², or 1/8 for each (1×1) cell of the unreconstructed face", "note": "Back bonds broken in the cell, besides those of the atoms that were exchanged: 0. Added atoms that lie beneath a neighbour: 1.", "r²SCAN+rVV10": -0.91, "RPBE": -0.41, "rev-vdW-DF2": -0.61, "HSE06": -0.66}, {"member": "1.5 per nm², or 1/4 for each (1×1) cell of the unreconstructed face", "note": "Back bonds broken in the cell, besides those of the atoms that were exchanged: 15 (7 of them to the starting surface's bridging OH, NHₓ or F). Added atoms that lie beneath a neighbour: 4. Atoms other than H, N, O, S and halogens that lie over 1.2 Å from the starting places that they best match: 4 Zn (up to 3.7 Å). New bonds among the surface's own atoms: 6 Zn–O and 14 Zn–F. These changes count from the rearranged start. Of the back bonds of the surface as it was first made it breaks fewer (9), so some may only undo that rearrangement.", "r²SCAN+rVV10": -1.01, "RPBE": 0.13, "rev-vdW-DF2": -0.55, "HSE06": -0.28}, {"member": "2.2 per nm², or 3/8 for each (1×1) cell of the unreconstructed face", "note": "Back bonds broken in the cell, besides those of the atoms that were exchanged: 11 (6 of them to the starting surface's bridging OH, NHₓ or F). Added atoms that lie beneath a neighbour: 6. Atoms other than H, N, O, S and halogens that lie over 1.2 Å from the starting places that they best match: 4 Zn (up to 3.7 Å). New bonds among the surface's own atoms: 13 Zn–F and 4 Zn–O. These changes count from the rearranged start. Of the back bonds of the surface as it was first made it breaks fewer (3), so some may only undo that rearrangement.", "r²SCAN+rVV10": -1.16, "RPBE": -0.08, "rev-vdW-DF2": -0.7, "HSE06": -0.53}, {"member": "3.0 per nm², or 1/2 for each (1×1) cell of the unreconstructed face", "note": "Back bonds broken in the cell, besides those of the atoms that were exchanged: 4 (4 of them to the starting surface's bridging OH, NHₓ or F). Added atoms that lie beneath a neighbour: 8. Atoms other than H, N, O, S and halogens that lie over 1.2 Å from the starting places that they best match: 4 Zn (up to 2.6 Å). New bonds among the surface's own atoms: 16 Zn–F.", "r²SCAN+rVV10": -1.28, "RPBE": -0.27, "rev-vdW-DF2": -0.81, "HSE06": -0.74}, {"member": "4.5 per nm², or 3/4 for each (1×1) cell of the unreconstructed face", "note": "Back bonds broken in the cell, besides those of the atoms that were exchanged: 8 (5 of them to the starting surface's bridging OH, NHₓ or F). Added atoms that lie beneath a neighbour: 9. Atoms other than H, N, O, S and halogens that lie over 1.2 Å from the starting places that they best match: 5 Zn (up to 3.5 Å). New bonds among the surface's own atoms: 2 Zn–O and 16 Zn–F. These changes count from the rearranged start. Of the back bonds of the surface as it was first made it breaks fewer (4), so some may only undo that rearrangement.", "r²SCAN+rVV10": -1.3, "RPBE": -0.26, "rev-vdW-DF2": -0.83, "HSE06": -0.76}], "agreement": {"margin": 0.03, "all methods": {"on_each_member's_sign": {"agree": 4, "disagree": 1}, "on_each_pair's_order": {"agree": 5, "disagree": 4, "too_close_to_tell": 1}}, "RPBE against r²SCAN+rVV10": {"on_each_member's_sign": {"agree": 4, "disagree": 1}, "on_each_pair's_order": {"agree": 5, "disagree": 4, "too_close_to_tell": 1}, "mean_difference": 0.954, "mean_absolute_difference_as_percent_of_the_mean_size": 84.3, "mean_absolute_difference_in_changes_between_members_as_percent_of_their_mean_size": 128.6}, "rev-vdW-DF2 against r²SCAN+rVV10": {"on_each_member's_sign": {"agree": 5, "disagree": 0}, "on_each_pair's_order": {"agree": 8, "disagree": 1, "too_close_to_tell": 1}, "mean_difference": 0.432, "mean_absolute_difference_as_percent_of_the_mean_size": 38.2, "mean_absolute_difference_in_changes_between_members_as_percent_of_their_mean_size": 33.3}, "HSE06 against r²SCAN+rVV10": {"on_each_member's_sign": {"agree": 5, "disagree": 0}, "on_each_pair's_order": {"agree": 7, "disagree": 2, "too_close_to_tell": 1}, "mean_difference": 0.538, "mean_absolute_difference_as_percent_of_the_mean_size": 47.5, "mean_absolute_difference_in_changes_between_members_as_percent_of_their_mean_size": 100.0}}}, {"quantity": "the rise of the vacuum level over the slab's inside, in eV", "methods_and_checks": ["r²SCAN+rVV10, on the lowest structures that a search on learned potentials and DFT's relaxations found. A mean or a change counts from the starting surface. RPBE, rev-vdW-DF2 and HSE06 are single points on the r²SCAN+rVV10 structures and lattice, and of those only rev-vdW-DF2 has dispersion. The cell keeps the untreated lattice, so a modified layer can be strained. Energies have no zero-point, thermal or spin–orbit terms, and none is a barrier. These values haven't been checked against measurements. The starting surface is a rearranged form, which a search with nothing added found below the surface as it was first made. A rebuilt layer's shift of levels depends on the structure that its search ended in, which all the methods share. In 76 such layers a second search moved it by a mean 22% (0.24 eV) in r²SCAN+rVV10, and by up to 2 eV, with a change of sign. It moved 78 plain overlayers' shifts by a mean 4%, and seven of those by 0.05 to 0.5 eV."], "members": [{"member": "0.7 per nm², or 1/8 for each (1×1) cell of the unreconstructed face", "r²SCAN+rVV10": 0.02, "RPBE": 0.02, "rev-vdW-DF2": 0.02, "HSE06": 0.01}, {"member": "1.5 per nm², or 1/4 for each (1×1) cell of the unreconstructed face", "r²SCAN+rVV10": 0.19, "RPBE": 0.18, "rev-vdW-DF2": 0.19, "HSE06": 0.18}, {"member": "2.2 per nm², or 3/8 for each (1×1) cell of the unreconstructed face", "r²SCAN+rVV10": 0.06, "RPBE": 0.05, "rev-vdW-DF2": 0.07, "HSE06": 0.03}, {"member": "3.0 per nm², or 1/2 for each (1×1) cell of the unreconstructed face", "r²SCAN+rVV10": 0.43, "RPBE": 0.38, "rev-vdW-DF2": 0.4, "HSE06": 0.43}, {"member": "4.5 per nm², or 3/4 for each (1×1) cell of the unreconstructed face", "r²SCAN+rVV10": -0.06, "RPBE": -0.05, "rev-vdW-DF2": -0.02, "HSE06": -0.1}], "agreement": {"margin": 0.03, "all methods": {"on_each_member's_sign": {"agree": 2, "disagree": 0, "too_close_to_tell": 3}, "on_each_pair's_order": {"agree": 9, "disagree": 0, "too_close_to_tell": 1}}, "RPBE against r²SCAN+rVV10": {"on_each_member's_sign": {"agree": 4, "disagree": 0, "too_close_to_tell": 1}, "on_each_pair's_order": {"agree": 9, "disagree": 0, "too_close_to_tell": 1}, "mean_difference": -0.012, "mean_absolute_difference_as_percent_of_the_mean_size": 10.5, "mean_absolute_difference_in_changes_between_members_as_percent_of_their_mean_size": 11.3}, "rev-vdW-DF2 against r²SCAN+rVV10": {"on_each_member's_sign": {"agree": 3, "disagree": 0, "too_close_to_tell": 2}, "on_each_pair's_order": {"agree": 10, "disagree": 0}, "mean_difference": 0.004, "mean_absolute_difference_as_percent_of_the_mean_size": 10.5, "mean_absolute_difference_in_changes_between_members_as_percent_of_their_mean_size": 13.0}, "HSE06 against r²SCAN+rVV10": {"on_each_member's_sign": {"agree": 3, "disagree": 0, "too_close_to_tell": 2}, "on_each_pair's_order": {"agree": 9, "disagree": 0, "too_close_to_tell": 1}, "mean_difference": -0.018, "mean_absolute_difference_as_percent_of_the_mean_size": 11.8, "mean_absolute_difference_in_changes_between_members_as_percent_of_their_mean_size": 8.7}}}, {"quantity": "the energy to take off ZnF₂(g), in eV", "methods_and_checks": ["r²SCAN+rVV10. Each value is one local removal from the lowest structure that a search found, with ligands from within 5 Å. What stays behind was only relaxed, so a value is an upper bound, and can jump by several eV between members with the atom that was within reach and how well its hole heals. All the methods share those structures, so their agreement doesn't make such a jump a trend in etching. None has been checked against a measurement. RPBE, rev-vdW-DF2 and HSE06 are single points on the r²SCAN+rVV10 structures and lattice, and of those only rev-vdW-DF2 has dispersion. The cell keeps the untreated lattice, so a modified layer can be strained. Energies have no zero-point, thermal or spin–orbit terms, and none is a barrier."], "members": [{"member": "0.7 per nm², or 1/8 for each (1×1) cell of the unreconstructed face", "note": "Bonds cut: 4 Zn–F. It had 2 of its 2 ligands already.", "r²SCAN+rVV10": 3.32, "RPBE": 2.07, "rev-vdW-DF2": 2.72, "HSE06": 2.87}, {"member": "1.5 per nm², or 1/4 for each (1×1) cell of the unreconstructed face", "note": "Bonds cut: 4 Zn–F and 1 Zn–O. It had 2 of its 2 ligands already.", "r²SCAN+rVV10": 3.19, "RPBE": 1.75, "rev-vdW-DF2": 2.57, "HSE06": 2.52}, {"member": "2.2 per nm², or 3/8 for each (1×1) cell of the unreconstructed face", "note": "Bonds cut: 4 Zn–F and 1 Zn–O. It had 2 of its 2 ligands already.", "r²SCAN+rVV10": 3.22, "RPBE": 1.78, "rev-vdW-DF2": 2.62, "HSE06": 2.55}, {"member": "3.0 per nm², or 1/2 for each (1×1) cell of the unreconstructed face", "note": "Bonds cut: 5 Zn–F and 1 Zn–O. It had 2 of its 2 ligands already. With the rest in its lowest known form it would be 3.39 eV in r²SCAN+rVV10.", "r²SCAN+rVV10": 3.76, "RPBE": 2.18, "rev-vdW-DF2": 3.08, "HSE06": 3.04}, {"member": "4.5 per nm², or 3/4 for each (1×1) cell of the unreconstructed face", "note": "Bonds cut: 1 Zn–O and 4 Zn–F. It had 2 of its 2 ligands already.", "r²SCAN+rVV10": 3.47, "RPBE": 1.7, "rev-vdW-DF2": 2.74, "HSE06": 2.68}], "agreement": {"margin": 0.03, "all methods": {"on_each_member's_sign": {"agree": 5, "disagree": 0}, "on_each_pair's_order": {"agree": 6, "disagree": 3, "too_close_to_tell": 1}}, "RPBE against r²SCAN+rVV10": {"on_each_member's_sign": {"agree": 5, "disagree": 0}, "on_each_pair's_order": {"agree": 6, "disagree": 3, "too_close_to_tell": 1}, "mean_difference": -1.5, "mean_absolute_difference_as_percent_of_the_mean_size": 44.1, "mean_absolute_difference_in_changes_between_members_as_percent_of_their_mean_size": 84.9}, "rev-vdW-DF2 against r²SCAN+rVV10": {"on_each_member's_sign": {"agree": 5, "disagree": 0}, "on_each_pair's_order": {"agree": 8, "disagree": 0, "too_close_to_tell": 2}, "mean_difference": -0.646, "mean_absolute_difference_as_percent_of_the_mean_size": 19.0, "mean_absolute_difference_in_changes_between_members_as_percent_of_their_mean_size": 24.5}, "HSE06 against r²SCAN+rVV10": {"on_each_member's_sign": {"agree": 5, "disagree": 0}, "on_each_pair's_order": {"agree": 8, "disagree": 1, "too_close_to_tell": 1}, "mean_difference": -0.66, "mean_absolute_difference_as_percent_of_the_mean_size": 19.5, "mean_absolute_difference_in_changes_between_members_as_percent_of_their_mean_size": 52.5}}}]}